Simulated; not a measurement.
{"property": "energy of slip along a plane", "host": "InP", "host_structure": "wurtzite", "slip": "slip by 1/3[-1 2 -1 0] on (1 0 -1 0), between its closer planes", "series": ["The slip by 1/3[-1 2 -1 0] on (1 0 -1 0), between its closer planes in wurtzite crystals", "Slip in wurtzite InP"], "definition": "It's the generalised stacking-fault energy: the excess over the perfect crystal, for each unit of area, as the crystal above a plane slips on that below. Its highest value is the unstable fault energy, and isn't a dislocation's Peierls barrier. On the straight path the atoms and the cell relax only along the normal. Its second half mirrors its first. On the free path they also relax sideways, at right angles to the vector. No atom relaxes along the vector, and the plane keeps its smallest cell, so a lower route may exist. Where the plane has unlike gaps between its layers of atoms, the curve is for one of them, which the structure shows.", "method": "r²SCAN, with plane waves and PAW, in a leaning periodic cell of 24 atoms with no vacuum, and one slip plane in its 22 Å. The learned potential PET-MAD mapped 165 shifts, up to 1.5 Å to either side of the straight path. Its lowest route gave the free path's starts. The plane waves faded out smoothly about a cutoff of 360 eV, with Gaussian smearing of 0.05 eV, and energies are taken to zero width. It was relaxed on 7×4×1 (generalised) k-points, and its energy is on 11×7×1 (generalised). The DFT code's search for lower electronic states ran on each final structure, and included magnetic ones. HSE06, PBEsol and LDA repeated the highest points as single points on r²SCAN's structures, at 300, 300 and 300 eV. The structures were scaled by 0.995 for PBEsol and 0.986 for LDA, which brings the pure host to that functional's own volume. HSE06 took the coarser mesh, and its energies add r²SCAN's change from that to the finer one. There is no spin–orbit coupling, and no vibration or temperature. Neighbours are listed out to 3.12 Å, or to 1.22 times the nearest one's distance if that is more.", "known_errors": "The energy of slip hasn't been checked against measurements. Cells half as long again moved six curves' tops by 0.3% on average. A search on a wider grid, with about four times the points, found no lower unbroken path for any of 20 curves drawn at random.", "geometry_r2SCAN": {"vector_in_the_printed_cells_ang": [-4.169, 0.0, 0.0], "its_length_ang": 4.169, "gap_between_the_atomic_planes_ang": 1.203}, "straight_path": {"highest_energy_mJ_per_m2": {"r2SCAN": 1640, "HSE06": 1646, "PBEsol": 1636, "LDA": 1721}, "agreement": "The methods agree on the sign. They span 85, or 5% of their mean size.", "its_share_of_the_vector": 0.5, "steepest_slope_r2SCAN_GPa": 18.49, "curve_r2SCAN": {"share_of_the_vector": [0.062, 0.125, 0.188, 0.25, 0.312, 0.375, 0.438, 0.5], "energy_mJ_per_m2": [248, 715, 1095, 1340, 1487, 1573, 1619, 1640], "restoring_stress_GPa": [16.5, 17.24, 11.89, 7.24, 4.32, 2.44, 1.12, 0.0], "expansion_along_the_normal_ang": [0.1, 0.31, 0.51, 0.66, 0.77, 0.84, 0.88, 0.9], "gap_on_the_mesh_eV": [1.61, 1.32, 1.12, 0.72, 0.39, 0.21, 0.12, 0.11], "shortest_distance_across_the_plane_ang": ["P–In 2.42", "P–In 2.38", "P–In 2.37", "In–P 2.38", "P–In 2.38", "P–In 2.38", "P–In 2.38", "P–In 2.38"]}, "at_the_highest_point_r2SCAN": {"on_the_coarser_mesh_mJ_per_m2": 1637, "nearest_inequivalent_atoms": [{"element": "In", "height_ang": -3.43, "neighbours_ang": "1 P at 2.475, 3 P at 2.564", "bader_charge_e": 1.01}, {"element": "P", "height_ang": -3.41, "neighbours_ang": "1 In at 2.508, 2 In at 2.558, 1 In at 2.564", "bader_charge_e": -0.96}, {"element": "P", "height_ang": -1.11, "neighbours_ang": "1 In at 2.381, 1 In at 2.475, 1 In at 2.564", "bader_charge_e": -0.96}, {"element": "In", "height_ang": -1.05, "neighbours_ang": "1 P at 2.381, 1 P at 2.508, 1 P at 2.564", "bader_charge_e": 0.89}, {"element": "In", "height_ang": 1.11, "neighbours_ang": "1 P at 2.381, 1 P at 2.508, 1 P at 2.564", "bader_charge_e": 0.89}, {"element": "P", "height_ang": 1.17, "neighbours_ang": "1 In at 2.381, 1 In at 2.475, 1 In at 2.564", "bader_charge_e": -0.96}], "cell_ang": [[4.169, 0.0, 0.0], [0.0, 6.845, 0.0], [-2.084, 0.0, 22.559]], "atoms_ang": ["In 0.000 3.414 0.602", "P 0.000 0.851 0.628", "In 0.000 6.837 3.034", "P 0.000 4.273 3.005", "In 2.084 3.414 4.214", "P 2.084 0.851 4.242", "In 2.084 6.837 6.644", "P 2.084 4.273 6.612", "In 0.000 3.414 7.833", "P 0.000 0.851 7.853", "In 0.000 6.837 10.209", "P 0.000 4.273 10.153", "In 0.000 3.414 12.373", "P 0.000 0.851 12.429", "In 0.000 6.837 14.750", "P 0.000 4.273 14.729", "In 2.084 3.414 15.938", "P 2.084 0.851 15.971", "In 2.084 6.837 18.368", "P 2.084 4.273 18.340", "In 0.000 3.414 19.549", "P 0.000 0.851 19.577", "In 0.000 6.837 21.981", "P 0.000 4.273 21.954"]}}, "free_path": {"highest_energy_mJ_per_m2": {"r2SCAN": 1490, "HSE06": 1483, "PBEsol": 1502, "LDA": 1588}, "agreement": "The methods agree on the sign. They span 105, or 7% of their mean size.", "its_share_of_the_vector": 0.5, "curve_r2SCAN": {"share_of_the_vector": [0.062, 0.125, 0.188, 0.25, 0.312, 0.375, 0.438, 0.5, 0.562, 0.625, 0.688, 0.75, 0.812, 0.875, 0.938], "energy_mJ_per_m2": [244, 689, 1038, 1253, 1375, 1441, 1473, 1490, 1473, 1441, 1375, 1253, 1038, 689, 244], "restoring_stress_GPa": [16.14, 16.06, 10.61, 6.18, 3.42, 1.79, 0.77, 0.0, -0.77, -1.79, -3.42, -6.18, -10.61, -16.06, -16.14], "expansion_along_the_normal_ang": [0.09, 0.27, 0.44, 0.58, 0.68, 0.75, 0.79, 0.8, 0.79, 0.75, 0.68, 0.58, 0.44, 0.27, 0.09], "move_to_the_side_ang": [0.0, 0.0, 0.0, 0.0, 0.0, 0.0, 0.0, 0.0, 0.0, 0.0, 0.0, 0.0, 0.0, 0.0, 0.0], "gap_on_the_mesh_eV": [1.62, 1.38, 1.23, 0.83, 0.5, 0.34, 0.26, 0.25, 0.26, 0.34, 0.5, 0.83, 1.23, 1.38, 1.62], "shortest_distance_across_the_plane_ang": ["P–In 2.42", "In–P 2.39", "In–P 2.39", "P–In 2.40", "P–In 2.40", "P–In 2.40", "P–In 2.40", "P–In 2.40", "P–In 2.40", "P–In 2.40", "P–In 2.40", "P–In 2.40", "In–P 2.39", "In–P 2.39", "P–In 2.42"]}, "at_the_highest_point_r2SCAN": {"on_the_coarser_mesh_mJ_per_m2": 1487, "nearest_inequivalent_atoms": [{"element": "In", "height_ang": -3.38, "neighbours_ang": "1 P at 2.487, 1 P at 2.546, 2 P at 2.562", "bader_charge_e": 1.01}, {"element": "P", "height_ang": -3.36, "neighbours_ang": "1 In at 2.518, 1 In at 2.546, 2 In at 2.572", "bader_charge_e": -0.97}, {"element": "P", "height_ang": -1.08, "neighbours_ang": "1 In at 2.394, 1 In at 2.400, 1 In at 2.487", "bader_charge_e": -0.95}, {"element": "In", "height_ang": -1.02, "neighbours_ang": "1 P at 2.394, 1 P at 2.400, 1 P at 2.518", "bader_charge_e": 0.89}, {"element": "In", "height_ang": 1.08, "neighbours_ang": "1 P at 2.394, 1 P at 2.400, 1 P at 2.518", "bader_charge_e": 0.89}, {"element": "P", "height_ang": 1.15, "neighbours_ang": "1 In at 2.394, 1 In at 2.400, 1 In at 2.486", "bader_charge_e": -0.95}], "cell_ang": [[4.169, 0.0, 0.0], [0.0, 6.845, 0.0], [-2.084, 0.001, 22.462]], "atoms_ang": ["In 0.000 3.408 0.648", "P 0.000 0.845 0.686", "In 0.000 6.829 3.094", "P 0.000 4.266 3.053", "In 2.084 3.415 4.260", "P 2.084 0.847 4.303", "In 2.084 6.807 6.704", "P 2.084 4.258 6.661", "In 0.000 3.414 7.889", "P 0.000 0.868 7.908", "In 0.000 6.772 10.244", "P 0.000 4.379 10.180", "In 0.000 3.350 12.348", "P 0.000 0.957 12.411", "In 0.000 6.838 14.703", "P 0.000 4.292 14.683", "In 2.084 3.385 15.887", "P 2.084 0.837 15.931", "In 2.084 6.838 18.331", "P 2.084 4.271 18.288", "In 0.000 3.407 19.498", "P 0.000 0.844 19.539", "In 0.000 6.832 21.944", "P 0.000 4.268 21.905"]}}, "perfect_crystal_r2SCAN": {"space_group": "P6_3mc (186)", "unstrained_cell_to_which_the_indices_refer": {"a_ang": 4.169, "b_ang": 4.169, "c_ang": 6.846, "alpha": 90.0, "beta": 90.0, "gamma": 120.0}, "bulk_modulus_at_fixed_shape_and_sites_GPa": 68, "unstrained_gap_eV": 1.1, "atoms": [{"element": "In", "neighbours_ang": "3 P at 2.556, 1 P at 2.564", "bader_charge_e": 0.98}, {"element": "P", "neighbours_ang": "3 In at 2.556, 1 In at 2.564", "bader_charge_e": -0.98}]}, "run_times": ["r²SCAN relaxation of the perfect crystal, in the DFT code (4 atoms): 10 s on 8 vCPUs (AMD EPYC).", "a search of paths of slip on the learned potential PET-MAD (16 atoms): 39 s on 16 vCPUs (AMD EPYC).", "r²SCAN single points of the perfect crystal, in the DFT code (24 atoms): 63 s on 8 vCPUs (Intel Xeon).", "r²SCAN relaxations and single points along a slip, in the DFT code, 3 runs (24 atoms): 71 to 846 s each on 16 vCPUs (AMD EPYC, Intel Xeon).", "HSE06 single points on r²SCAN's structures, in the DFT code (24 atoms): 607 s on 16 vCPUs (Intel Xeon).", "PBEsol search for the perfect crystal's volume, in the DFT code (4 atoms): 5 s on 8 vCPUs (AMD EPYC).", "PBEsol single points on r²SCAN's structures, in the DFT code (24 atoms): 90 s on 16 vCPUs (AMD EPYC).", "LDA search for the perfect crystal's volume, in the DFT code (4 atoms): 5 s on 8 vCPUs (AMD EPYC).", "LDA single points on r²SCAN's structures, in the DFT code (24 atoms): 107 s on 16 vCPUs (AMD EPYC)."]}